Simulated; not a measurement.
{"formula": "YCm4N5", "space_group": "I4/m", "property": "plasma frequency and Fermi velocity", "method": {"name": "r²SCAN", "program": "The DFT code and BoltzTraP2 26.3.1", "known_error": "In our tests on 28 metals, its plasma frequencies missed the measured ones by 13% in the median and were mostly too high, most of all in the magnets Fe and FeSn, at 1.7 and 2.6 times the measured."}, "notes": ["BoltzTraP2 interpolated the bands from 537 irreducible k-points. The sums over the Fermi surface are at 300 K, without spin–orbit coupling. The plasma frequency is Drude's, unscreened. All electrons are taken to have one mean free path λ, which isn't calculated. Correlations that make electrons heavier are left out.", "In reality an actinide's 5f bands are much changed by spin–orbit coupling and by correlation, which are left out, so these figures are only a rough guide wherever those bands reach the Fermi level.", "These are the figures of the magnetic order that is given, and can change much with that order.", "The remaining notes are on the crystal's structure and ground state.", "Nearly all the compounds of Cm from which the hull is built are copies of like elements' compounds, so a missing competing phase is likelier than usual.", "r²SCAN can choose the wrong magnetic order in a metal."], "values": {"plasma_frequency_eV": 1.71, "rms_fermi_velocity_1e5_m_per_s": 4.73, "resistivity_times_mean_free_path_1e-16_ohm_m2": 85.0, "lowest_plasma_frequency_eV": 1.67, "highest_plasma_frequency_eV": 1.73, "resistivity_times_mean_free_path_along_best_axis_1e-16_ohm_m2": 83.3, "resistivity_times_mean_free_path_along_worst_axis_1e-16_ohm_m2": 88.9, "spin_polarisation_of_current_percent": 91}, "structure": {"cell": {"a": 7.92, "c": 5.008}, "sites": [["Y", "2a", 0, 0, 0], ["Cm", "8h", 0.2009, 0.3995, 0], ["N", "2b", 0, 0, 0.5], ["N", "8h", 0.099, 0.7045, 0]], "relaxed_in": "r²SCAN", "starting_structure": "a guess, made by putting other elements into another crystal's structure, with its cell estimated from like compounds, by learned potentials and a fit to DFT's volumes"}, "ground_state": {"method": "r²SCAN", "program": "dft", "energy_above_hull_meV_per_atom": 8, "magnetic_order": "ferromagnetic"}, "notes_on_the_results": {"notes": ["The plasma frequency is 1.73 eV in the ab plane and 1.67 along c, with a root mean square of 1.71.", "The resistivity times λ is 83.3 × 10⁻¹⁶ Ω m² in the ab plane and 88.9 along c, with a harmonic mean of 85.0.", "The mean plasma frequency is 1.67 eV for the majority spin and 0.35 eV for the minority spin, which add in squares. In these sums the two spins have 0.06 and 0.01 states per eV and atom, with root-mean-square velocities of 5.15 and 2.23 × 10⁵ m/s. With one relaxation time, the current's spin polarisation is 91%, in favour of the majority spin."]}, "run_times": {"this_property": ["r²SCAN single point with band energies, 6 runs (10 atoms, 768 k-points, spin-polarised): from 32 s (bands at 320 k-points) to 74 s (bands at 268 k-points) on 16 vCPUs, summing to 4.8 min.", "BoltzTraP2, band interpolation and Boltzmann transport, 3 runs (10 atoms, 8 bands): from 5 s (75 irreducible k-points) to 6 s (537 irreducible k-points) on 4 vCPUs (Intel Xeon), summing to 17 s.", "Together these used 78 vCPU-minutes."]}}